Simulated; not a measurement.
{"material": "Pm-3m LaAlO₃(110) on F-43m Li₂AgSb(110)", "family": "junctions of semiconductors and insulators", "design": {"substrate": "Li2AgSb", "film": "LaAlO3 Pm-3m", "fit": 1}, "method": "One abrupt interface between two stoichiometric slabs in vacuum, at 0 K, with the film strained to the substrate. Indices are on the axes of each space group's standard setting. Each crystal was relaxed beforehand in r²SCAN+rVV10 in VASP. The learned potential PET-MAD ranked its faces and endings, and with D3 chose the arrangement, and but for magnetic metals and some other magnets set the film's thinning and inner displacements and each slab's far face, which DFT holds as they are. r²SCAN+rVV10 in our DFT code (PAW, 480 eV, dipole correction) relaxed up to 6 Å on each side of the interface, and the same atoms of each slab alone, for up to three pairs of endings. The values are those of the pair with the highest work of separation less the cost of its two cuts, which is the potential's less what the bare slabs gain in DFT. Band edges are those of the unstrained bulk crystals in HSE06, plus any spin–orbit shift from r²SCAN in VASP, lined up by the atoms' potentials in each slab's middle, and followed to the interface along any field there.", "check_against_measurements": {"summary": "The valence offsets were compared with published measurements on 103 pairs, whatever face was measured, and the conduction offsets on 40, many of them derived from measured gaps. They were 0.91 and 0.93 eV off (root mean square). Half of the valence offsets were within 0.38 eV, but 19 missed by over 1 eV, and the worst by 3.9 eV. Sorted afterwards, those with a face that is said to be made neutral by a partly filled plane, or with a warning of a field, did no better than predicting no change, and those with a gap of over 6 eV were about 1.2 eV off. The work and the dipole are unchecked. About a fifth of the library was added after this comparison: most of its magnets, ordered alloys and semimetals, every crystal of over 24 atoms, and those with Pr, Nd or a noble gas.", "properties": {"valence offset": {"bar": "missed, with a mean error in a change of 0.92 eV, against a bar of 0.35 and 1.76 for predicting no change", "least_change_taken_as_resolved": "0.95 eV"}, "conduction offset": {"bar": "missed, with a mean error in a change of 0.70 eV, against a bar of 0.35 and 1.42 for predicting no change", "least_change_taken_as_resolved": "0.95 eV"}}}, "known_limit": "Our DFT code often warns that a k-mesh, which is shifted off Γ, lacks the crystal's symmetry. For 107 bulk crystals with that warning, the HSE06 gaps were within 0.1 eV of VASP's. Its effect on the slabs is untested.", "warnings": ["Nothing tests how far the two crystals would react in time, or whether this interface could be grown. Other faces, endings or oxygen contents can give very different values."], "caution": "Some of these results are doubtful; see the notes after them.", "substrate": {"formula": "Li2AgSb", "space_group": "F-43m", "lattice_lengths_A": [6.583, 6.583, 6.583], "face": "(110)", "cells_in_the_ending": 1, "outer_planes_before_relaxing": "Li₂AgSb, Li₂AgSb at 2.3 Å", "on_the_relaxed_bare_face": "each element's outermost atom lies at a depth of 0.0 Å for Sb, 0.1 Å for Li and 0.5 Å for Ag", "hse06_gap_eV": 0.67, "r2scan_rvv10_gap_without_spin_orbit_coupling_eV": 0.7, "spin_orbit_coupling_included": true, "bare_ionisation_energy_eV": 3.79, "bare_electron_affinity_eV": 3.13}, "film": {"formula": "LaAlO3", "space_group": "Pm-3m", "lattice_lengths_A": [3.775, 3.775, 3.775], "face": "(110)", "cells_in_the_ending": 1, "outer_planes_before_relaxing": "O, LaAlO at 1.3 Å, O₂ at 2.7 Å (the cut goes through a plane of O₂, and leaves it partly filled, with O)", "on_the_relaxed_bare_face": "each element's outermost atom lies at a depth of 0.0 Å for O, 0.9 Å for La and 1.1 Å for Al", "note": "The lattice lengths are the unstrained crystal's, and the bare levels the strained film's.", "hse06_gap_eV": 4.87, "r2scan_rvv10_gap_without_spin_orbit_coupling_eV": 4.0, "spin_orbit_coupling_included": true, "bare_ionisation_energy_eV": 7.35, "bare_electron_affinity_eV": 2.48}, "fit": "3 cells of LaAlO₃(110) on 2 of Li₂AgSb(110), with [1-11] along [001], in 61.3 Å² and 185 atoms; the film is strained by +0.7% and +0.7% in the plane and −0.2% along its normal", "values": {"valence_offset_eV": -4.65, "conduction_offset_eV": -0.44, "work_of_separation_J_per_m2": 1.3, "shortest_distance_across_A": 1.78, "interface_dipole_eV": -1.09, "alignment": "staggered (type II), with the lower conduction edge in LaAlO₃ and the higher valence edge in Li₂AgSb"}, "standard_errors": {}, "definitions": {"valence_offset_eV": "The film's valence edge less the substrate's.", "conduction_offset_eV": "The film's conduction edge less the substrate's.", "work_of_separation_J_per_m2": "The energy to part the interface into two relaxed slabs, with the film still strained.", "shortest_distance_across_A": "The shortest distance between an atom of the substrate and one of the film.", "interface_dipole_eV": "How far joining raises the film's levels against the substrate's, from where a common vacuum level puts them."}, "search": ["the learned potential PET-MAD, with D3's dispersion, relaxed 32 placings, and has a work of separation of 1.53 J/m² for this one", "Li₂AgSb ends, before relaxing and in one cell of its face, in Li₂AgSb, Li₂AgSb at 2.3 Å", "LaAlO₃ ends, before relaxing and in one cell of its face, in O, LaAlO at 1.3 Å, O₂ at 2.7 Å (the cut goes through a plane of O₂, and leaves it partly filled, with O)"], "other_endings": [], "bonding": "shortest distance across 1.78 Å (O–Li, the film's atom first); contacts within 1.17 times their covalent radii and 0.7 Å of both atoms' shortest: O–Li 9.8 per nm² at 1.78–2.13 Å, O–Ag 1.6 per nm² at 2.37 Å, Al–Li 1.6 per nm² at 2.52 Å, La–Sb 4.9 per nm² at 3.32–3.63 Å, La–Ag 1.6 per nm² at 3.57 Å", "structure": {"cell_A": [[0.0, 6.583, 0.0], [-9.31, 0.0, 0.0], [0.0, 0.0, 56.0]], "symbols": "Li Li Ag Sb Li Li Ag Sb Li Li Ag Sb Li Li Ag Sb Li Li Ag Sb Li Li Ag Sb Li Li Ag Sb Li Li Ag Sb Li Li Ag Sb Li Li Ag Sb Li Li Ag Sb Li Li Ag Sb Li Li Ag Sb Li Li Ag Sb Li Li Ag Sb Li Li Ag Sb Li Li Ag Sb Li Li Ag Sb Li Li Ag Sb Li Li Ag Sb O La Al O O O La Al O O O La Al O O O La Al O O O La Al O O O La Al O O O La Al O O O La Al O O O La Al O O O La Al O O O La Al O O O La Al O O O La Al O O O La Al O O O La Al O O O La Al O O O La Al O O O La Al O O O La Al O O O La Al O O O La Al O O", "substrate_atoms": 80, "positions_from_the_learned_potential_A": [[-2.33, 3.53, 7.67], [-4.65, 1.51, 7.9], [-2.33, 6.36, 8.0], [-4.65, 4.94, 7.57], [-4.65, 6.46, 10.02], [-2.33, 4.83, 10.16], [-4.66, 3.37, 10.0], [-2.33, 1.7, 9.99], [-2.33, 3.29, 12.36], [-4.65, 1.65, 12.36], [-2.33, 0.0, 12.36], [-4.65, 4.94, 12.36], [-4.65, 6.58, 14.69], [-2.33, 4.94, 14.69], [-4.65, 3.29, 14.69], [-2.33, 1.65, 14.69], [-2.33, 3.29, 17.01], [-4.65, 1.65, 17.01], [-2.33, 0.0, 17.01], [-4.65, 4.94, 17.01], [-4.65, 0.0, 19.34], [-2.33, 4.94, 19.34], [-4.65, 3.29, 19.34], [-2.33, 1.65, 19.34], [-2.33, 3.29, 21.67], [-4.65, 1.65, 21.67], [-2.33, 0.0, 21.67], [-4.65, 4.94, 21.67], [-4.65, 0.0, 24.0], [-2.33, 4.94, 24.0], [-4.65, 3.29, 24.0], [-2.33, 1.65, 24.0], [-2.36, 3.31, 26.4], [-4.75, 1.41, 26.34], [-2.35, 0.04, 26.34], [-4.69, 4.99, 26.2], [-4.54, 0.99, 29.66], [-3.46, 5.54, 28.52], [-4.77, 3.16, 28.21], [-2.17, 1.83, 28.76], [-6.98, 3.53, 7.67], [-9.31, 1.51, 7.9], [-6.98, 6.36, 8.0], [-9.31, 4.94, 7.57], [-9.31, 6.46, 10.02], [-6.98, 4.83, 10.16], [-0.0, 3.37, 10.0], [-6.98, 1.7, 9.99], [-6.98, 3.29, 12.36], [0.0, 1.65, 12.36], [-6.98, 0.0, 12.36], [0.0, 4.94, 12.36], [0.0, 6.58, 14.69], [-6.98, 4.94, 14.69], [0.0, 3.29, 14.69], [-6.98, 1.65, 14.69], [-6.98, 3.29, 17.01], [0.0, 1.65, 17.01], [-6.98, 0.0, 17.01], [0.0, 4.94, 17.01], [0.0, 0.0, 19.34], [-6.98, 4.94, 19.34], [0.0, 3.29, 19.34], [-6.98, 1.65, 19.34], [-6.98, 3.29, 21.67], [0.0, 1.65, 21.67], [-6.98, 0.0, 21.67], [0.0, 4.94, 21.67], [0.0, 0.0, 24.0], [-6.98, 4.94, 24.0], [0.0, 3.29, 24.0], [-6.98, 1.65, 24.0], [-7.0, 3.27, 26.41], [-9.3, 1.29, 26.63], [-7.03, 6.53, 26.22], [-0.05, 4.96, 26.3], [-0.86, 5.8, 29.35], [-7.65, 5.37, 28.56], [-9.13, 3.15, 28.39], [-6.94, 1.47, 28.61], [-8.32, 5.98, 48.43], [-6.21, 5.67, 47.47], [-9.18, 4.76, 47.36], [-7.79, 3.43, 47.51], [-0.78, 3.48, 46.25], [-8.56, 5.63, 45.9], [-7.74, 3.51, 44.74], [-7.72, 0.24, 44.76], [-6.16, 5.75, 44.76], [-8.45, 5.78, 43.35], [-0.7, 3.58, 43.48], [-9.27, 1.34, 42.1], [-9.27, 4.63, 42.1], [-7.72, 3.53, 42.1], [-0.74, 3.53, 40.76], [-8.49, 5.73, 40.76], [-7.72, 3.53, 39.43], [-1.51, 2.44, 39.43], [-9.27, 1.34, 39.43], [-8.49, 5.73, 38.1], [-0.74, 3.53, 38.1], [-9.27, 1.34, 36.77], [-9.27, 4.63, 36.77], [-7.72, 3.53, 36.77], [-0.73, 3.57, 35.36], [-8.48, 5.77, 35.46], [-7.71, 3.55, 34.17], [-1.52, 2.43, 34.03], [-9.24, 1.4, 34.06], [-8.58, 5.72, 32.87], [-0.86, 3.5, 32.58], [-9.21, 1.3, 31.47], [-9.2, 4.67, 31.55], [-7.81, 3.44, 31.6], [-8.47, 5.63, 30.2], [-2.11, 1.59, 48.43], [-0.0, 1.28, 47.47], [-2.97, 0.37, 47.36], [-1.59, 5.63, 47.51], [-3.88, 5.67, 46.25], [-2.35, 1.24, 45.9], [-1.53, 5.71, 44.74], [-1.51, 2.44, 44.76], [-9.26, 1.36, 44.76], [-2.25, 1.4, 43.35], [-3.81, 5.77, 43.48], [-3.06, 3.53, 42.1], [-3.06, 0.24, 42.1], [-1.51, 5.73, 42.1], [-3.84, 5.73, 40.76], [-2.29, 1.34, 40.76], [-1.51, 5.73, 39.43], [-4.62, 4.63, 39.43], [-3.06, 3.53, 39.43], [-2.29, 1.34, 38.1], [-3.84, 5.73, 38.1], [-3.06, 3.53, 36.77], [-3.06, 0.24, 36.77], [-1.51, 5.73, 36.77], [-3.82, 5.72, 35.44], [-2.27, 1.31, 35.37], [-1.53, 5.72, 34.15], [-4.63, 4.62, 34.15], [-3.08, 3.48, 34.08], [-2.19, 1.28, 32.63], [-3.82, 5.68, 32.83], [-3.23, 3.61, 31.4], [-3.09, 0.14, 31.51], [-1.51, 5.68, 31.27], [-3.94, 5.86, 30.19], [-5.21, 3.79, 48.43], [-3.11, 3.47, 47.47], [-6.08, 2.56, 47.36], [-4.69, 1.24, 47.51], [-6.98, 1.28, 46.25], [-5.46, 3.44, 45.9], [-4.63, 1.32, 44.74], [-4.61, 4.63, 44.76], [-3.05, 3.55, 44.76], [-5.35, 3.59, 43.35], [-6.91, 1.38, 43.48], [-6.17, 5.73, 42.1], [-6.17, 2.44, 42.1], [-4.62, 1.34, 42.1], [-6.94, 1.34, 40.76], [-5.39, 3.53, 40.76], [-4.62, 1.34, 39.43], [-7.72, 0.24, 39.43], [-6.17, 5.73, 39.43], [-5.39, 3.53, 38.1], [-6.94, 1.34, 38.1], [-6.17, 5.73, 36.77], [-6.17, 2.44, 36.77], [-4.62, 1.34, 36.77], [-6.91, 1.38, 35.36], [-5.38, 3.56, 35.49], [-4.62, 1.34, 34.13], [-7.71, 0.24, 34.09], [-6.17, 5.74, 34.11], [-5.46, 3.49, 32.94], [-6.98, 1.21, 32.59], [-6.16, 5.66, 31.35], [-6.15, 2.52, 31.53], [-4.59, 1.39, 31.52], [-5.38, 3.69, 30.41]], "relaxed_positions_A": [[-2.33, 3.53, 7.67], [-4.65, 1.51, 7.9], [-2.33, 6.36, 8.0], [-4.65, 4.94, 7.57], [-4.65, 6.46, 10.02], [-2.33, 4.83, 10.16], [-4.66, 3.37, 10.0], [-2.33, 1.7, 9.99], [-2.33, 3.29, 12.36], [-4.65, 1.65, 12.36], [-2.33, 0.0, 12.36], [-4.65, 4.94, 12.36], [-4.65, 6.58, 14.69], [-2.33, 4.94, 14.69], [-4.65, 3.29, 14.69], [-2.33, 1.65, 14.69], [-2.33, 3.29, 17.01], [-4.65, 1.65, 17.01], [-2.33, 0.0, 17.01], [-4.65, 4.94, 17.01], [-4.65, 0.0, 19.34], [-2.33, 4.94, 19.34], [-4.65, 3.29, 19.34], [-2.33, 1.65, 19.34], [-2.33, 3.29, 21.67], [-4.65, 1.65, 21.67], [-2.33, 0.0, 21.67], [-4.65, 4.94, 21.67], [-4.65, 0.0, 24.0], [-2.33, 4.94, 24.0], [-4.65, 3.29, 24.0], [-2.33, 1.65, 24.0], [-2.39, 3.29, 26.4], [-4.8, 1.43, 26.3], [-2.36, 0.04, 26.32], [-4.7, 5.01, 26.23], [-4.57, 0.97, 29.67], [-3.46, 5.51, 28.54], [-4.76, 3.15, 28.23], [-2.16, 1.83, 28.82], [-6.98, 3.53, 7.67], [-9.31, 1.51, 7.9], [-6.98, 6.36, 8.0], [-9.31, 4.94, 7.57], [-9.31, 6.46, 10.02], [-6.98, 4.83, 10.16], [-0.0, 3.37, 10.0], [-6.98, 1.7, 9.99], [-6.98, 3.29, 12.36], [0.0, 1.65, 12.36], [-6.98, 0.0, 12.36], [0.0, 4.94, 12.36], [0.0, 6.58, 14.69], [-6.98, 4.94, 14.69], [0.0, 3.29, 14.69], [-6.98, 1.65, 14.69], [-6.98, 3.29, 17.01], [0.0, 1.65, 17.01], [-6.98, 0.0, 17.01], [0.0, 4.94, 17.01], [0.0, 0.0, 19.34], [-6.98, 4.94, 19.34], [0.0, 3.29, 19.34], [-6.98, 1.65, 19.34], [-6.98, 3.29, 21.67], [0.0, 1.65, 21.67], [-6.98, 0.0, 21.67], [0.0, 4.94, 21.67], [0.0, 0.0, 24.0], [-6.98, 4.94, 24.0], [0.0, 3.29, 24.0], [-6.98, 1.65, 24.0], [-7.02, 3.32, 26.4], [-9.32, 1.37, 26.5], [-7.07, 6.5, 26.2], [-0.09, 4.96, 26.34], [-0.82, 5.82, 29.32], [-7.64, 5.38, 28.59], [-9.16, 3.17, 28.44], [-6.97, 1.51, 28.61], [-8.32, 5.97, 48.47], [-6.21, 5.65, 47.51], [-9.18, 4.74, 47.39], [-7.8, 3.41, 47.55], [-0.78, 3.46, 46.29], [-8.56, 5.61, 45.94], [-7.74, 3.5, 44.78], [-7.72, 0.23, 44.8], [-6.16, 5.73, 44.8], [-8.46, 5.77, 43.39], [-0.71, 3.56, 43.52], [-9.27, 1.32, 42.13], [-9.27, 4.61, 42.13], [-7.72, 3.52, 42.13], [-0.74, 3.52, 40.8], [-8.5, 5.71, 40.8], [-7.72, 3.52, 39.47], [-1.52, 2.42, 39.47], [-9.27, 1.32, 39.47], [-8.5, 5.71, 38.14], [-0.74, 3.52, 38.14], [-9.27, 1.32, 36.81], [-9.27, 4.61, 36.81], [-7.72, 3.52, 36.81], [-0.74, 3.56, 35.42], [-8.48, 5.77, 35.52], [-7.72, 3.53, 34.18], [-1.52, 2.42, 34.07], [-9.24, 1.38, 34.11], [-8.59, 5.69, 32.94], [-0.85, 3.5, 32.65], [-9.2, 1.29, 31.46], [-9.2, 4.67, 31.58], [-7.81, 3.43, 31.64], [-8.45, 5.66, 30.27], [-2.11, 1.58, 48.47], [-0.01, 1.26, 47.51], [-2.98, 0.35, 47.39], [-1.59, 5.61, 47.55], [-3.88, 5.66, 46.29], [-2.36, 1.23, 45.94], [-1.53, 5.69, 44.78], [-1.51, 2.42, 44.8], [-9.26, 1.34, 44.8], [-2.25, 1.38, 43.39], [-3.81, 5.75, 43.52], [-3.07, 3.52, 42.13], [-3.07, 0.23, 42.13], [-1.52, 5.71, 42.13], [-3.84, 5.71, 40.8], [-2.29, 1.32, 40.8], [-1.52, 5.71, 39.47], [-4.62, 4.61, 39.47], [-3.07, 3.52, 39.47], [-2.29, 1.32, 38.14], [-3.84, 5.71, 38.14], [-3.07, 3.52, 36.81], [-3.07, 0.23, 36.81], [-1.52, 5.71, 36.81], [-3.83, 5.7, 35.49], [-2.27, 1.3, 35.43], [-1.53, 5.7, 34.16], [-4.63, 4.6, 34.19], [-3.09, 3.46, 34.13], [-2.21, 1.26, 32.7], [-3.82, 5.67, 32.87], [-3.21, 3.61, 31.41], [-3.09, 0.14, 31.53], [-1.51, 5.66, 31.34], [-3.94, 5.84, 30.23], [-5.22, 3.77, 48.47], [-3.11, 3.46, 47.51], [-6.08, 2.55, 47.39], [-4.69, 1.22, 47.55], [-6.98, 1.27, 46.29], [-5.46, 3.42, 45.94], [-4.64, 1.3, 44.78], [-4.62, 4.61, 44.8], [-3.06, 3.53, 44.8], [-5.35, 3.57, 43.39], [-6.91, 1.36, 43.52], [-6.17, 5.71, 42.13], [-6.17, 2.42, 42.13], [-4.62, 1.32, 42.13], [-6.95, 1.32, 40.8], [-5.39, 3.52, 40.8], [-4.62, 1.32, 39.47], [-7.72, 0.23, 39.47], [-6.17, 5.71, 39.47], [-5.39, 3.52, 38.14], [-6.95, 1.32, 38.14], [-6.17, 5.71, 36.81], [-6.17, 2.42, 36.81], [-4.62, 1.32, 36.81], [-6.91, 1.37, 35.41], [-5.37, 3.56, 35.55], [-4.62, 1.31, 34.13], [-7.71, 0.23, 34.13], [-6.17, 5.73, 34.16], [-5.48, 3.45, 32.99], [-6.98, 1.2, 32.64], [-6.15, 5.64, 31.37], [-6.16, 2.5, 31.56], [-4.59, 1.37, 31.56], [-5.37, 3.68, 30.46]], "largest_force_eV_per_A": 0.029}, "notes_on_the_results": {"warnings": ["LaAlO₃'s bare levels, and so the dipole, are those of its partly filled plane, and may be far from a real surface's. So may the line-up, where the crystals hardly bond.", "The joined cell has rearranged, moving an atom of Li in Li₂AgSb by 1.4 Å and an atom of O in LaAlO₃ by 2.6 Å, and another search could end elsewhere."]}, "run_times": ["structure search with the learned potential PET-MAD and D3 (185 atoms): 487 s on 16 vCPUs (AMD EPYC).", "r²SCAN+rVV10 potentials and edges of a bulk crystal in our DFT code, 2 runs (4 to 5 atoms): 4 to 6 s each on 16 vCPUs (AMD EPYC).", "HSE06 band edges of a bulk crystal in our DFT code, 2 runs (4 to 5 atoms): 5 to 9 s each on 16 vCPUs (AMD EPYC).", "r²SCAN+rVV10 relaxation of a slab in our DFT code, 3 runs (80 to 185 atoms): 50 to 668 s each on 16 vCPUs (AMD EPYC).", "r²SCAN+rVV10 single point of a slab in our DFT code, 3 runs (80 to 185 atoms): 24 to 158 s each on 16 vCPUs (AMD EPYC, Intel Xeon)."]}